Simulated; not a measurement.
{"series": "Reactions of W(CH3)6 in the gas: abstraction at C–H", "what_changes": "the other molecule", "about": "These values are gathered from the members' own records, and the series may have further members that aren't given here. A pair of members is compared in the methods that have both. The methods disagree on it if two put it in opposite orders, each by more than any stated margin, and it's otherwise too close to tell if one is within that margin. Signs are counted likewise. A percentage is null where the mean size is within the margin. Agreement between methods doesn't show that they're right.", "quantities": [{"quantity": "the reaction's enthalpy at 298 K, in kJ/mol", "methods_and_checks": ["Single points in def2-TZVPD in PySCF, on ωB97X-D3(BJ) structures (or in a few cases ωB97X-V's) that the learned potential OrbMol-v2 proposed, with harmonic thermal terms. Each is one reaction of free molecules in the gas, which was listed by rule, and the pair may react faster in another way. Against measurements on small molecules, ωB97M-V missed three of our five marks. Its reaction enthalpies are off by 7 kJ/mol on average (8%) in 27 cases with no transition metal, which passed, and by 20 (24%) in 14 with one, which missed. Its 16 rates of abstraction are off threefold on average, which passed. Its 12 other rates are off twentyfold, and their changes between like cases by 106%, which missed. The worst are its only two of transition metals: Ti(NMe2)4 with NH3 is ten million times too slow, for no known reason, and Fe(CO)4 with H2, which changes spin, 20,000 times too fast. Its 20 activation energies are off by 7 kJ/mol (42%), which missed. In that order CCSD(T), which lacks that Ti case, is off by 6%, 16%, elevenfold, eightfold and 21%. Four more cases have no calculated rate. Nearly all the rates are of silanes and germanes, and none is of Mo, W, Ru, Rh or Ir, nor of an exchange between centres, a silylation, an addition to an oxo or a transfer of O."], "members": [{"member": "W(CH3)6 + CH3 → W(CH2)(CH3)5 + CH4", "note": "Its own record has doubts.", "ωB97M-V": -33.4, "PW6B95-D3(BJ)": -38.7, "PBE0-D3(BJ)": -35.2, "r²SCAN-D4": -33.9}, {"member": "W(CH3)6 + Cl → W(CH2)(CH3)5 + HCl", "note": "Its own record has doubts.", "ωB97M-V": -25.8, "PW6B95-D3(BJ)": -28.2, "PBE0-D3(BJ)": -31.8, "r²SCAN-D4": -42.1}, {"member": "W(CH3)6 + H → W(CH2)(CH3)5 + H2", "note": "Its own record has doubts.", "ωB97M-V": -25.8, "PW6B95-D3(BJ)": -30.5, "PBE0-D3(BJ)": -24.1, "r²SCAN-D4": -42.7}, {"member": "W(CH3)6 + NH2 → W(CH2)(CH3)5 + NH3", "note": "Its own record has doubts.", "ωB97M-V": -41.7, "PW6B95-D3(BJ)": -43.8, "PBE0-D3(BJ)": -43.7, "r²SCAN-D4": -44.1}, {"member": "W(CH3)6 + O → W(CH2)(CH3)5 + OH (O as a triplet)", "note": "Its own record has doubts.", "ωB97M-V": -24.4, "PW6B95-D3(BJ)": -25.5, "PBE0-D3(BJ)": -31.7, "r²SCAN-D4": -48.9}, {"member": "W(CH3)6 + OH → W(CH2)(CH3)5 + H2O", "note": "Its own record has doubts.", "ωB97M-V": -84.2, "PW6B95-D3(BJ)": -85.9, "PBE0-D3(BJ)": -87.0, "r²SCAN-D4": -92.3}], "agreement": {"margin": 4.0, "all methods": {"on_each_member's_sign": {"agree": 6, "disagree": 0}, "on_each_pair's_order": {"agree": 6, "disagree": 5, "too_close_to_tell": 4}}, "PW6B95-D3(BJ) against ωB97M-V": {"on_each_member's_sign": {"agree": 6, "disagree": 0}, "on_each_pair's_order": {"agree": 12, "disagree": 0, "too_close_to_tell": 3}, "mean_difference": -2.88, "mean_absolute_difference_as_percent_of_the_mean_size": 7.4, "mean_absolute_difference_in_changes_between_members_as_percent_of_their_mean_size": 8.6}, "PBE0-D3(BJ) against ωB97M-V": {"on_each_member's_sign": {"agree": 6, "disagree": 0}, "on_each_pair's_order": {"agree": 10, "disagree": 0, "too_close_to_tell": 5}, "mean_difference": -3.03, "mean_absolute_difference_as_percent_of_the_mean_size": 9.2, "mean_absolute_difference_in_changes_between_members_as_percent_of_their_mean_size": 16.5}, "r²SCAN-D4 against ωB97M-V": {"on_each_member's_sign": {"agree": 6, "disagree": 0}, "on_each_pair's_order": {"agree": 6, "disagree": 4, "too_close_to_tell": 5}, "mean_difference": -11.4, "mean_absolute_difference_as_percent_of_the_mean_size": 29.2, "mean_absolute_difference_in_changes_between_members_as_percent_of_their_mean_size": 48.5}}}, {"quantity": "the enthalpy of the fastest path's highest saddle over the free reactants at 298 K, in kJ/mol", "methods_and_checks": ["Single points in def2-TZVPD in PySCF, on ωB97X-D3(BJ) structures (or in a few cases ωB97X-V's) that the learned potential OrbMol-v2 proposed, with harmonic thermal terms. Each is one reaction of free molecules in the gas, which was listed by rule, and the pair may react faster in another way. Against measurements on small molecules, ωB97M-V missed three of our five marks. Its reaction enthalpies are off by 7 kJ/mol on average (8%) in 27 cases with no transition metal, which passed, and by 20 (24%) in 14 with one, which missed. Its 16 rates of abstraction are off threefold on average, which passed. Its 12 other rates are off twentyfold, and their changes between like cases by 106%, which missed. The worst are its only two of transition metals: Ti(NMe2)4 with NH3 is ten million times too slow, for no known reason, and Fe(CO)4 with H2, which changes spin, 20,000 times too fast. Its 20 activation energies are off by 7 kJ/mol (42%), which missed. In that order CCSD(T), which lacks that Ti case, is off by 6%, 16%, elevenfold, eightfold and 21%. Four more cases have no calculated rate. Nearly all the rates are of silanes and germanes, and none is of Mo, W, Ru, Rh or Ir, nor of an exchange between centres, a silylation, an addition to an oxo or a transfer of O."], "members": [{"member": "W(CH3)6 + CH3 → W(CH2)(CH3)5 + CH4", "note": "Its own record has doubts.", "ωB97M-V": 34.0, "PW6B95-D3(BJ)": 20.1, "PBE0-D3(BJ)": 16.4, "r²SCAN-D4": 14.9}, {"member": "W(CH3)6 + Cl → W(CH2)(CH3)5 + HCl", "note": "Its own record has doubts.", "ωB97M-V": -38.4, "PW6B95-D3(BJ)": -51.8, "PBE0-D3(BJ)": -60.8, "r²SCAN-D4": -74.5}, {"member": "W(CH3)6 + H → W(CH2)(CH3)5 + H2", "note": "Its own record has doubts.", "ωB97M-V": 21.6, "PW6B95-D3(BJ)": 12.5, "PBE0-D3(BJ)": 8.4, "r²SCAN-D4": -7.3}, {"member": "W(CH3)6 + NH2 → W(CH2)(CH3)5 + NH3", "note": "Its own record has doubts.", "ωB97M-V": 17.4, "PW6B95-D3(BJ)": 7.5, "PBE0-D3(BJ)": 1.3, "r²SCAN-D4": -5.5}, {"member": "W(CH3)6 + O → W(CH2)(CH3)5 + OH (O as a triplet)", "note": "Its own record has doubts.", "ωB97M-V": -1.6, "PW6B95-D3(BJ)": -13.0, "PBE0-D3(BJ)": -19.1, "r²SCAN-D4": -43.1}, {"member": "W(CH3)6 + OH → W(CH2)(CH3)5 + H2O", "note": "Its own record has doubts.", "ωB97M-V": -8.6, "PW6B95-D3(BJ)": -19.6, "PBE0-D3(BJ)": -20.2, "r²SCAN-D4": -32.7}], "agreement": {"margin": 4.0, "all methods": {"on_each_member's_sign": {"agree": 3, "disagree": 2, "too_close_to_tell": 1}, "on_each_pair's_order": {"agree": 13, "disagree": 1, "too_close_to_tell": 1}}, "PW6B95-D3(BJ) against ωB97M-V": {"on_each_member's_sign": {"agree": 5, "disagree": 0, "too_close_to_tell": 1}, "on_each_pair's_order": {"agree": 15, "disagree": 0}, "mean_difference": -11.5, "mean_absolute_difference_as_percent_of_the_mean_size": 56.5, "mean_absolute_difference_in_changes_between_members_as_percent_of_their_mean_size": 7.4}, "PBE0-D3(BJ) against ωB97M-V": {"on_each_member's_sign": {"agree": 4, "disagree": 0, "too_close_to_tell": 2}, "on_each_pair's_order": {"agree": 14, "disagree": 0, "too_close_to_tell": 1}, "mean_difference": -16.4, "mean_absolute_difference_as_percent_of_the_mean_size": 80.9, "mean_absolute_difference_in_changes_between_members_as_percent_of_their_mean_size": 14.5}, "r²SCAN-D4 against ωB97M-V": {"on_each_member's_sign": {"agree": 3, "disagree": 2, "too_close_to_tell": 1}, "on_each_pair's_order": {"agree": 13, "disagree": 1, "too_close_to_tell": 1}, "mean_difference": -28.8, "mean_absolute_difference_as_percent_of_the_mean_size": 141.9, "mean_absolute_difference_in_changes_between_members_as_percent_of_their_mean_size": 33.2}}}]}